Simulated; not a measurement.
{"series": "Local modes of an atom on a site of Sb in zinc-blende GaSb", "what_changes": "the atom, with its charge", "about": "These values are gathered from the members' own records, and the series may have further members that aren't given here. A pair of members is compared in the methods that have both. The methods disagree on it if two put it in opposite orders, each by more than any stated margin, and it's otherwise too close to tell if one is within that margin. Signs are counted likewise. A percentage is null where the mean size is within the margin. Agreement between methods doesn't show that they're right.", "quantities": [{"quantity": "the harmonic wavenumber of the highest local vibrational mode of the defect's light atoms and their neighbours, in cm⁻¹", "methods_and_checks": ["Plane-wave PAW DFT in VASP, by finite displacements, in cells of 64 to 224 sites. Each method relaxes the defect itself, on one fixed lattice. A mode counts as local only outside the host's phonon bands, so a defect with none may still vibrate faster than one whose mode lies in a gap between them. Another method's value is for the mode that is highest in r²SCAN, though it may not be that method's own highest. It's r²SCAN's value times their ratio, which may be from a smaller cell or fewer k-points. A small v is a vacancy. For modes of heavier atoms, r²SCAN passed a check against 45 measured lines in semiconductors, with none in an oxide. It found no mode for one. Its harmonic values of the rest were 2.0% off on average and 9% at worst, and its changes between defects in one host were 8% off, with the right sign in 269 of the 270 that were over 3%. HSE06 was about 2% off, and PBEsol and RPBE 3 to 4% too low."], "members": [{"member": "O_Sb(+1)", "note": "In r²SCAN it lies 60% above the host's phonon bands. The light atom with the largest share is O (92%), which is nearest to Ga at 2.03 Å and Ga at 2.03 Å.", "r²SCAN": 371.0, "HSE06": 365.0, "PBEsol": 356.0, "RPBE": 352.0}, {"member": "Si_Sb(-1)", "note": "In r²SCAN it lies 53% above the host's phonon bands. The light atom with the largest share is Si (80%), which is nearest to Ga at 2.43 Å and Ga at 2.43 Å.", "r²SCAN": 354.0, "HSE06": 359.0, "PBEsol": 344.0, "RPBE": 355.0}, {"member": "S_Sb(+1)", "note": "In r²SCAN it lies in the gap between the host's phonon bands, from 161 to 181 cm⁻¹. It's mostly a motion of the atoms about the light ones.", "r²SCAN": 169.0, "HSE06": 173.0, "PBEsol": 165.0, "RPBE": 172.0}], "agreement": {"margin": 10.0, "all methods": {"on_each_member's_sign": {"agree": 3, "disagree": 0}, "on_each_pair's_order": {"agree": 2, "disagree": 0, "too_close_to_tell": 1}}, "HSE06 against r²SCAN": {"on_each_member's_sign": {"agree": 3, "disagree": 0}, "on_each_pair's_order": {"agree": 2, "disagree": 0, "too_close_to_tell": 1}, "mean_difference": 1.0, "mean_absolute_difference_as_percent_of_the_mean_size": 1.7, "mean_absolute_difference_in_changes_between_members_as_percent_of_their_mean_size": 5.4}, "PBEsol against r²SCAN": {"on_each_member's_sign": {"agree": 3, "disagree": 0}, "on_each_pair's_order": {"agree": 3, "disagree": 0}, "mean_difference": -9.67, "mean_absolute_difference_as_percent_of_the_mean_size": 3.2, "mean_absolute_difference_in_changes_between_members_as_percent_of_their_mean_size": 5.4}, "RPBE against r²SCAN": {"on_each_member's_sign": {"agree": 3, "disagree": 0}, "on_each_pair's_order": {"agree": 2, "disagree": 0, "too_close_to_tell": 1}, "mean_difference": -5.0, "mean_absolute_difference_as_percent_of_the_mean_size": 2.6, "mean_absolute_difference_in_changes_between_members_as_percent_of_their_mean_size": 10.9}}}]}